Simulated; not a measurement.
{"formula": "Ra4ZrRu3O12", "space_group": "R-3m", "property": "magnetic ground state among collinear orders", "method": {"name": "r²SCAN", "program": "dft", "known_error": "On insulators without a U in our tests, it told rightly whether a magnet has a net moment or is an antiferromagnet in 124 of 135, missed measured ordered moments by 0.4 μB on average, and gave an order to 9 of 22 that really have none."}, "notes": ["The moments are spins alone, and a site's is that within a sphere whose radius is about 0.4 of its atom's shortest bond. That holds only a third to three quarters of a 4d or 5d ion's spin.", "A label such as Ru2 counts that element's sites, in the structure's order.", "The values with spin–orbit coupling rest on a further run, with no atom moved and the spins started along c. All the others leave it out.", "Nearly all the compounds of Ra from which the hull is built are copies of like elements' compounds, so a missing competing phase is likelier than usual.", "The magnetic orders were compared without spin–orbit coupling, which is strong on Ru, and can change which is lowest."], "caution": "Some of these results are doubtful; see the notes after them.", "values": {"magnetic_order": "antiferromagnetic", "kind_of_order_is_decided_in_this_method": true, "net_moment_μB_per_formula_unit": 0.0, "site_moments_μB": {"Ru2": [1.13, -1.13], "O1": [0.1, -0.1], "O2": [0.07, -0.07]}, "with_spin_orbit": {"sizes_of_spin_moments_μB": {"Ru": {"from": 0.0, "to": 1.12}}}, "without_it_on_the_same_k_points": {"sizes_of_spin_moments_μB": {"Ru": {"from": 0.0, "to": 1.13}}}, "list_of_orders": [{"order": "the ground state's order (spins opposed in all of the Ru2–Ru2 pairs at 5.06 Å and 1/3 at 5.72 Å)", "energy_meV_per_magnetic_atom": -40}, {"order": "spins opposed in all of the Ru2–Ru2 pairs at 5.06 Å and all at 5.72 Å", "energy_meV_per_magnetic_atom": -36}, {"order": "parallel spins", "energy_meV_per_magnetic_atom": 0}, {"order": "spins opposed in none of the Ru2–Ru2 pairs at 5.06 Å and 2/3 at 5.72 Å (0.9 μB on Ru)", "energy_meV_per_magnetic_atom": 2.6}]}, "structure": {"cell": {"a": 5.908, "c": 29.069}, "sites": [["Ra", "6c", 0, 0, 0.1286], ["Ra", "6c", 0, 0, 0.2873], ["Zr", "3a", 0, 0, 0], ["Ru", "3b", 0, 0, 0.5], ["Ru", "6c", 0, 0, 0.4124], ["O", "18h", 0.1516, 0.8484, 0.4555], ["O", "18h", 0.1638, 0.8362, 0.6258]], "relaxed_in": "r²SCAN", "starting_structure": "a guess, made by putting other elements into another crystal's structure, with its cell estimated from like compounds, by learned potentials and a fit to DFT's volumes"}, "ground_state": {"method": "r²SCAN", "program": "dft", "energy_above_hull_meV_per_atom": 0}, "notes_on_the_results": {"notes": ["By their coarse meshes of k-points, the list's energies can be several meV off.", "Spins are opposed in all of the Ru2–Ru2 pairs at 5.09 Å and in 1/3 at 5.72 Å. The spins form alternating (102) layers, 1.6 Å apart.", "This is the lowest state found from 14 collinear starts. The list's distances and energies, per magnetic atom, are from rougher runs with fewer k-points, on the structure relaxed from parallel spins. With the two compared states relaxed and with the full k-points, this state lies 46 meV per magnetic atom below parallel spins. The list leaves out further states, from +7.3 up. In the list, the state at 0 is a metal. The atoms that count as magnetic here are 2/3 of the Ru.", "Without a U, the gap in r²SCAN of a compound with moments on an open d shell can be several times too narrow."]}}